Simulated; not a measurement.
{"material": "amorphous Si₈₀Al₁₄Ti₆ oxynitride with 30% N", "family": "silicate, aluminate and oxynitride glasses", "design": {"Al": 14, "Mg": 0, "Sr": 0, "La": 0, "Y": 0, "Sc": 0, "Ta": 0, "Ti": 6, "nitrogen": 30}, "nominal_atomic_percent": {"Si": 29.87, "Al": 5.23, "Ti": 2.24, "O": 43.86, "N": 18.8}, "method": "One small cell of this glass, which a learned potential quenched from the melt. r²SCAN in the DFT code relaxed the atoms without spin, in a cell whose volume the potential had set, and HSE06 was run on the result. A gap lies between a cell's highest filled and lowest empty levels at Γ, so tail and defect states count. The formation energy is from the elements' crystals and O₂ and N₂ molecules, with no correction. The quench is many orders of magnitude faster than any real melt's, and the glass has no hydrogen or pores, so a deposited film may be denser or lighter. This composition may crystallise, unmix or lose nitrogen when it is really melted.", "check_against_measurements": "None of these values has been checked against measurements.", "atoms_in_the_cell": {"Al": 4, "N": 16, "O": 36, "Si": 25, "Ti": 2}, "shows_crystalline_order": false, "formation_energy_ev_per_atom": -2.283, "r2scan_gap_ev": 1.916, "hse06_gap_ev": 3.116, "relaxation": {"converged": true, "steps": 5, "energy_change_ev": -0.133, "largest_force_left_ev_per_angstrom": 0.046}, "structure_from_the_learned_potential": {"cubic_cell_side_angstrom": 10.272, "positions_angstrom": {"Al": [[8.191, 2.88, 4.703], [3.199, 7.97, 7.328], [4.28, 8.217, 0.115], [8.662, 0.528, 8.309]], "N": [[4.607, 3.845, 2.292], [1.348, 6.025, 9.361], [5.864, 6.282, 6.388], [4.111, 1.434, 7.673], [3.908, 6.717, 8.683], [0.138, 7.778, 1.3], [3.992, 2.074, 0.058], [4.863, 8.053, 4.104], [9.315, 3.546, 3.352], [5.444, 7.124, 1.085], [5.106, 8.53, 7.201], [1.416, 2.019, 8.917], [2.032, 8.898, 3.247], [0.754, 1.239, 3.845], [7.319, 4.966, 1.653], [5.62, 0.657, 5.948]], "O": [[6.9, 0.345, 8.283], [5.0, 3.533, 5.966], [9.101, 6.393, 3.251], [7.674, 8.271, 2.135], [2.902, 6.317, 3.337], [1.417, 10.241, 0.779], [8.71, 1.175, 2.273], [9.662, 9.108, 3.497], [6.333, 1.293, 0.994], [3.204, 3.971, 8.504], [4.698, 9.663, 1.468], [1.826, 8.816, 7.922], [5.525, 4.489, 10.121], [3.322, 1.747, 4.969], [8.135, 1.165, 5.028], [9.395, 9.346, 7.699], [2.85, 7.55, 5.676], [9.284, 1.959, 7.478], [2.707, 7.963, 0.709], [0.748, 9.379, 5.656], [3.065, 4.733, 0.579], [6.618, 6.501, 9.113], [9.247, 6.293, 9.375], [9.414, 0.778, 9.873], [1.265, 2.664, 6.215], [0.135, 7.01, 7.006], [6.493, 0.113, 3.349], [0.555, 2.316, 1.277], [4.772, 9.816, 9.401], [6.799, 2.705, 3.254], [7.559, 4.008, 5.841], [2.003, 3.626, 3.773], [6.064, 5.11, 4.092], [7.088, 8.785, 5.314], [0.062, 4.351, 7.69], [10.169, 5.113, 1.309]], "Si": [[6.125, 4.713, 5.684], [6.347, 5.85, 0.38], [5.415, 0.078, 7.67], [5.506, 6.863, 7.976], [3.134, 2.303, 8.785], [0.138, 6.374, 0.289], [4.937, 0.643, 0.403], [5.72, 7.901, 5.612], [10.017, 2.107, 2.675], [6.906, 0.13, 5.002], [9.197, 7.888, 2.549], [4.508, 1.948, 6.077], [1.805, 2.292, 4.737], [0.396, 2.731, 7.606], [0.073, 5.886, 8.187], [8.968, 4.968, 2.425], [7.129, 1.289, 2.399], [6.192, 4.215, 2.763], [3.123, 7.779, 4.097], [4.385, 3.643, 0.624], [0.611, 1.217, 0.031], [1.585, 8.769, 1.502], [0.422, 8.668, 7.094], [2.893, 5.397, 9.273], [0.757, 9.764, 4.098]], "Ti": [[5.863, 8.404, 2.438], [2.908, 4.687, 2.659]]}}, "structure_relaxed_by_dft": {"cubic_cell_side_angstrom": 10.272, "positions_angstrom": {"Al": [[8.243, 2.887, 4.765], [3.182, 7.965, 7.316], [4.26, 8.222, 0.13], [8.659, 0.52, 8.308]], "N": [[4.611, 3.858, 2.298], [1.34, 5.988, 9.353], [5.88, 6.295, 6.402], [4.113, 1.44, 7.67], [3.909, 6.725, 8.684], [0.117, 7.772, 1.287], [3.986, 2.066, 0.059], [4.872, 8.035, 4.1], [9.343, 3.549, 3.372], [5.412, 7.122, 1.116], [5.092, 8.539, 7.202], [1.412, 2.021, 8.913], [2.016, 8.863, 3.24], [0.762, 1.227, 3.838], [7.317, 4.995, 1.676], [5.623, 0.665, 5.942]], "O": [[6.897, 0.356, 8.276], [5.001, 3.539, 5.97], [9.116, 6.382, 3.266], [7.659, 8.222, 2.173], [2.94, 6.299, 3.301], [1.414, 10.239, 0.777], [8.707, 1.203, 2.256], [9.661, 9.109, 3.488], [6.318, 1.308, 1.004], [3.221, 3.969, 8.484], [4.67, 9.663, 1.492], [1.819, 8.801, 7.923], [5.52, 4.498, 10.122], [3.329, 1.738, 4.961], [8.143, 1.167, 5.03], [9.397, 9.334, 7.707], [2.845, 7.531, 5.66], [9.297, 1.942, 7.455], [2.683, 7.948, 0.7], [0.762, 9.386, 5.664], [3.062, 4.702, 0.575], [6.605, 6.525, 9.146], [9.254, 6.307, 9.338], [9.418, 0.783, 9.868], [1.266, 2.656, 6.199], [0.151, 7.0, 6.992], [6.503, 0.135, 3.346], [0.556, 2.323, 1.271], [4.778, 9.826, 9.423], [6.812, 2.736, 3.262], [7.567, 4.023, 5.862], [2.018, 3.621, 3.757], [6.052, 5.126, 4.106], [7.088, 8.805, 5.327], [0.06, 4.342, 7.673], [10.127, 5.101, 1.267]], "Si": [[6.127, 4.714, 5.69], [6.332, 5.859, 0.4], [5.413, 0.099, 7.669], [5.513, 6.88, 7.988], [3.122, 2.297, 8.778], [0.128, 6.373, 0.26], [4.929, 0.64, 0.426], [5.724, 7.909, 5.616], [10.028, 2.107, 2.669], [6.906, 0.143, 4.995], [9.201, 7.869, 2.565], [4.518, 1.953, 6.07], [1.821, 2.284, 4.728], [0.395, 2.725, 7.597], [0.072, 5.878, 8.159], [8.984, 4.966, 2.434], [7.129, 1.318, 2.406], [6.192, 4.234, 2.781], [3.127, 7.771, 4.093], [4.401, 3.632, 0.63], [0.609, 1.22, 0.026], [1.565, 8.764, 1.484], [0.417, 8.661, 7.1], [2.896, 5.39, 9.273], [0.757, 9.747, 4.11]], "Ti": [[5.87, 8.411, 2.44], [2.887, 4.695, 2.628]]}}, "run_times": ["a learned potential's quench at 7 K/ps in LAMMPS, 4 melts to a run, 4 runs (399 atoms): 4,714 to 5,205 s each on 4 vCPUs (AMD EPYC).", "a learned potential's quench of 6 small cells in LAMMPS (83 atoms): 313 s on 4 vCPUs (AMD EPYC).", "r²SCAN relaxation, 6 runs (78 to 83 atoms): 25 to 61 s each on 16 vCPUs (AMD EPYC, Intel Xeon).", "r²SCAN single point, 6 runs (78 to 83 atoms): 6 to 10 s each on 16 vCPUs (AMD EPYC).", "HSE06 single point, 6 runs (78 to 83 atoms): 17 to 23 s each on 16 vCPUs (AMD EPYC)."]}